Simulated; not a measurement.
{"series": "Selective deposition: MoO₂Br₂ [dibromodioxomolybdenum] on a layer of Hacac [acetylacetone (enol)] on each surface", "what_changes": "the surface", "about": "These values are gathered from the members' own records, and the series may have further members that aren't given here. A pair of members is compared in the methods that have both. The methods disagree on it if two put it in opposite orders, each by more than any stated margin, and it's otherwise too close to tell if one is within that margin. Signs are counted likewise. A percentage is null where the mean size is within the margin. Agreement between methods doesn't show that they're right.", "quantities": [{"quantity": "the whole precursor's adsorption energy on the full layer, in eV", "methods_and_checks": ["Plane-wave PAW DFT on slabs in the DFT code. Learned potentials proposed the structures, r²SCAN+rVV10 converged them, and any other method is a single point on those. Energies have no zero-point terms. Each member has the fastest of its searched reactions, by transition-state theory at 250 °C and 10 Pa, so the sort can change along the series. A product can fall back until its by-product leaves, or until a further step uses it up, which is assumed to take a second. An H atom that splits off an arriving molecule on a metal is assumed not to return. The layer is one packing in a small periodic cell, on an ideal slab, and a missing molecule repeats in every cell. A real layer has a range of gaps, and boundaries and dirt, and can spread aside to make room. A co-reactant can also change it, as by hydrolysing a silane's remaining ligands. So these numbers don't say whether a real film grows. No barrier in a layer has been checked against a measurement. Forty cases on layers were searched again, from another seed and with twice the effort. In r²SCAN+rVV10, 76 bound states moved by 0.06 eV on average (5% of the binding), and three were lower by 0.2 to 0.9 eV. 126 reactions' tops moved by 0.15 eV (13% of their mean distance from the gas's level): 12 were lower by 0.2 to 1.3 eV, and 14 higher by 0.2 to 1.0. So the fastest rate at 250 °C moved over a hundredfold on 17 of 75 faces. Both searches share their potentials and their rules for sites, and can miss the same path. These are calculated steps on ideal slabs, and no forecast of whether or where a film grows, even where the methods agree. A rule that we built on such steps called 22 of 50 published cases of selective deposition rightly (44%), where always saying “no selectivity” gets 25."], "members": [{"member": "amorphous Al₂O₃ with 7.2 OH per nm²", "r²SCAN+rVV10": -0.5, "rev-vdW-DF2": -0.43, "optB88-vdW": -0.62, "HSE06-D3(BJ)": -0.59}, {"member": "amorphous Si₃N₄ with 4.3 NH₂ and 4.3 NH per nm²", "r²SCAN+rVV10": -1.0, "rev-vdW-DF2": -0.82, "optB88-vdW": -0.99, "HSE06-D3(BJ)": -1.02}, {"member": "bare Mo(110)", "note": "It binds more strongly beyond a barrier to its entry. It's held by a transfer of charge, with no bond, and so this depends on its coverage.", "r²SCAN+rVV10": -0.85, "rev-vdW-DF2": -0.7, "optB88-vdW": -0.88}, {"member": "bare W(110)", "r²SCAN+rVV10": -0.63, "rev-vdW-DF2": -0.51, "optB88-vdW": -0.67}]}, {"quantity": "the energy of the fastest reaction's top on the full layer, from the reactants, in eV", "methods_and_checks": ["Plane-wave PAW DFT on slabs in the DFT code. Learned potentials proposed the structures, r²SCAN+rVV10 converged them, and any other method is a single point on those. Energies have no zero-point terms. Each member has the fastest of its searched reactions, by transition-state theory at 250 °C and 10 Pa, so the sort can change along the series. A product can fall back until its by-product leaves, or until a further step uses it up, which is assumed to take a second. An H atom that splits off an arriving molecule on a metal is assumed not to return. The layer is one packing in a small periodic cell, on an ideal slab, and a missing molecule repeats in every cell. A real layer has a range of gaps, and boundaries and dirt, and can spread aside to make room. A co-reactant can also change it, as by hydrolysing a silane's remaining ligands. So these numbers don't say whether a real film grows. No barrier in a layer has been checked against a measurement. Forty cases on layers were searched again, from another seed and with twice the effort. In r²SCAN+rVV10, 76 bound states moved by 0.06 eV on average (5% of the binding), and three were lower by 0.2 to 0.9 eV. 126 reactions' tops moved by 0.15 eV (13% of their mean distance from the gas's level): 12 were lower by 0.2 to 1.3 eV, and 14 higher by 0.2 to 1.0. So the fastest rate at 250 °C moved over a hundredfold on 17 of 75 faces. Both searches share their potentials and their rules for sites, and can miss the same path. These are calculated steps on ideal slabs, and no forecast of whether or where a film grows, even where the methods agree. A rule that we built on such steps called 22 of 50 published cases of selective deposition rightly (44%), where always saying “no selectivity” gets 25."], "members": [{"member": "amorphous Al₂O₃ with 7.2 OH per nm²", "note": "O–H* + MoO₂Br₂ → O–MoO₂Br* + HBr. Somewhere on its path other bonds changed too, or an inhibitor was pushed up.", "rev-vdW-DF2": 1.43, "optB88-vdW": 1.14, "HSE06-D3(BJ)": 1.2}, {"member": "amorphous Si₃N₄ with 4.3 NH₂ and 4.3 NH per nm²", "note": "N–H* + MoO₂Br₂ → N–MoO₂Br* + HBr. Somewhere on its path other bonds changed too, or an inhibitor was pushed up.", "r²SCAN+rVV10": 1.43, "rev-vdW-DF2": 1.63, "optB88-vdW": 1.42, "HSE06-D3(BJ)": 1.35}, {"member": "bare Mo(110)", "note": "MoO₂Br₂ → MoOBr₂* + O*. Its top is a constrained structure, and no saddle.", "r²SCAN+rVV10": -0.38, "rev-vdW-DF2": 0.07, "optB88-vdW": -0.15}, {"member": "bare W(110)", "note": "MoO₂Br₂ → MoO₂Br* + Br*. Its top is a constrained structure, and no saddle.", "r²SCAN+rVV10": -0.42, "rev-vdW-DF2": -0.18, "optB88-vdW": -0.35}]}, {"quantity": "the whole precursor's adsorption energy on the layer with one molecule missing, in eV", "methods_and_checks": ["Plane-wave PAW DFT on slabs in the DFT code. Learned potentials proposed the structures, r²SCAN+rVV10 converged them, and any other method is a single point on those. Energies have no zero-point terms. Each member has the fastest of its searched reactions, by transition-state theory at 250 °C and 10 Pa, so the sort can change along the series. A product can fall back until its by-product leaves, or until a further step uses it up, which is assumed to take a second. An H atom that splits off an arriving molecule on a metal is assumed not to return. The layer is one packing in a small periodic cell, on an ideal slab, and a missing molecule repeats in every cell. A real layer has a range of gaps, and boundaries and dirt, and can spread aside to make room. A co-reactant can also change it, as by hydrolysing a silane's remaining ligands. So these numbers don't say whether a real film grows. No barrier in a layer has been checked against a measurement. Forty cases on layers were searched again, from another seed and with twice the effort. In r²SCAN+rVV10, 76 bound states moved by 0.06 eV on average (5% of the binding), and three were lower by 0.2 to 0.9 eV. 126 reactions' tops moved by 0.15 eV (13% of their mean distance from the gas's level): 12 were lower by 0.2 to 1.3 eV, and 14 higher by 0.2 to 1.0. So the fastest rate at 250 °C moved over a hundredfold on 17 of 75 faces. Both searches share their potentials and their rules for sites, and can miss the same path. These are calculated steps on ideal slabs, and no forecast of whether or where a film grows, even where the methods agree. A rule that we built on such steps called 22 of 50 published cases of selective deposition rightly (44%), where always saying “no selectivity” gets 25."], "members": [{"member": "amorphous Al₂O₃ with 7.2 OH per nm²", "r²SCAN+rVV10": -1.1, "rev-vdW-DF2": -0.8, "optB88-vdW": -1.07, "HSE06-D3(BJ)": -1.25, "ωB97M-V": -1.25}, {"member": "amorphous Si₃N₄ with 4.3 NH₂ and 4.3 NH per nm²", "r²SCAN+rVV10": -1.01, "rev-vdW-DF2": -0.8, "optB88-vdW": -1.05, "HSE06-D3(BJ)": -0.98}, {"member": "bare Mo(110)", "r²SCAN+rVV10": -4.72, "rev-vdW-DF2": -4.04, "optB88-vdW": -3.95}, {"member": "bare W(110)", "r²SCAN+rVV10": -5.59, "rev-vdW-DF2": -5.02, "optB88-vdW": -5.11}]}, {"quantity": "the energy of the fastest reaction's top on the layer with one molecule missing, from the reactants, in eV", "methods_and_checks": ["Plane-wave PAW DFT on slabs in the DFT code. Learned potentials proposed the structures, r²SCAN+rVV10 converged them, and any other method is a single point on those. Energies have no zero-point terms. Each member has the fastest of its searched reactions, by transition-state theory at 250 °C and 10 Pa, so the sort can change along the series. A product can fall back until its by-product leaves, or until a further step uses it up, which is assumed to take a second. An H atom that splits off an arriving molecule on a metal is assumed not to return. The layer is one packing in a small periodic cell, on an ideal slab, and a missing molecule repeats in every cell. A real layer has a range of gaps, and boundaries and dirt, and can spread aside to make room. A co-reactant can also change it, as by hydrolysing a silane's remaining ligands. So these numbers don't say whether a real film grows. No barrier in a layer has been checked against a measurement. Forty cases on layers were searched again, from another seed and with twice the effort. In r²SCAN+rVV10, 76 bound states moved by 0.06 eV on average (5% of the binding), and three were lower by 0.2 to 0.9 eV. 126 reactions' tops moved by 0.15 eV (13% of their mean distance from the gas's level): 12 were lower by 0.2 to 1.3 eV, and 14 higher by 0.2 to 1.0. So the fastest rate at 250 °C moved over a hundredfold on 17 of 75 faces. Both searches share their potentials and their rules for sites, and can miss the same path. These are calculated steps on ideal slabs, and no forecast of whether or where a film grows, even where the methods agree. A rule that we built on such steps called 22 of 50 published cases of selective deposition rightly (44%), where always saying “no selectivity” gets 25."], "members": [{"member": "amorphous Al₂O₃ with 7.2 OH per nm²", "note": "O–H* + MoO₂Br₂ → O–MoO₂Br* + HBr.", "r²SCAN+rVV10": -0.66, "rev-vdW-DF2": -0.32, "optB88-vdW": -0.58, "HSE06-D3(BJ)": -0.75, "ωB97M-V": -0.73}, {"member": "amorphous Si₃N₄ with 4.3 NH₂ and 4.3 NH per nm²", "note": "N–H* + MoO₂Br₂ → N–MoO₂Br* + HBr. Its top is a constrained structure, and no saddle. Its products apart lie higher still.", "r²SCAN+rVV10": 0.09, "rev-vdW-DF2": 0.39, "optB88-vdW": 0.13, "HSE06-D3(BJ)": -0.01}, {"member": "bare Mo(110)", "note": "No further reaction was searched, since in the learned potential the precursor reacts freely with the face itself. The products of scission of its Mo–Br bond didn't keep their bonds as DFT relaxed them."}, {"member": "bare W(110)", "note": "MoO₂Br₂ → MoO₂Br* + Br*.", "r²SCAN+rVV10": -5.05, "rev-vdW-DF2": -4.45, "optB88-vdW": -4.47}]}]}